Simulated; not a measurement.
{"material": "Pm-3m YPt₃(100) on Pnma MgB₄(101)", "family": "metals on semiconductors and insulators", "design": {"substrate": "MgB4", "film": "YPt3", "fit": 1}, "method": "One abrupt interface between two stoichiometric slabs in vacuum, at 0 K, with the film strained to the substrate. Each crystal was relaxed beforehand in r²SCAN+rVV10 in VASP. The learned potential PET-MAD ranked its faces and endings, and with D3 chose the arrangement, and but for a ferromagnet set the film's thinning and inner displacements and each slab's far face, which DFT holds as they are. r²SCAN+rVV10 in our DFT code (PAW, 480 eV, dipole correction) relaxed up to 6 Å on each side of the interface, and the same atoms of each slab alone, for up to three pairs of endings. The values are those of the pair with the highest work of separation less what its two cuts cost in the potential. Band edges are those of the unstrained bulk crystals in HSE06, plus any spin–orbit shift from r²SCAN in VASP, lined up by the atoms' potentials in each slab's middle, and followed to the interface along any field there.", "check_against_measurements": {"summary": "The barriers were compared with published measurements on 249 pairs, whatever face was measured and with a pair's two barriers related by its measured gap, and were 0.45 eV off for electrons and 0.53 for holes (root mean square), with the largest misses on wide gaps. Their differences between two substrates under one metal beat predicting none, though for electrons only narrowly without the gaps of over 5 eV, but those between two metals on one substrate didn't: they were 0.44 eV off against 0.38, though 70% of those measured at 0.2 eV or more had the right sign. The works were compared with those of 62 pairs, mostly from liquid drops on ceramics or glass and then raised by 28% (the median by which the solid metals' calculated surface energies exceed their liquids' measured surface tensions), and were 0.76 J/m² too high on average, most of all on nitrides, SiC and diamond, and their differences were worse than predicting none (1.04 against 0.54 J/m²). The dipole is unchecked. Where two metals' barriers were calculated to differ by 0.65 eV or more, the measured difference was typically a third of that, so a ranking of metals is the calculation's, and may not hold in real contacts. The 25 electron barriers that were calculated at 0.6 eV or less, with 1.5 eV or more for holes, were 0.5 eV too low on average. About a fifth of the library was added after this comparison: most of its magnets, ordered alloys and semimetals, every crystal of over 24 atoms, and those with Pr, Nd or a noble gas. Eleven electron barriers with those metals, seven of them Cr's, were then 0.77 eV off, or 0.43 without Cr on BN, which was 2.2 eV too low. Three more were stopped unfinished.", "properties": {"electron barrier": {"bar": "missed, with an error in a change of substrate of 0.63 eV, against a bar of 0.40 and 1.31 for predicting no change", "least_change_taken_as_resolved": "0.65 eV"}, "hole barrier": {"bar": "missed, with an error in a change of substrate of 0.80 eV, against a bar of 0.40 and 1.71 for predicting no change", "least_change_taken_as_resolved": "0.8 eV"}}, "failed": {"a barrier's change between two metals on one substrate": "an error of 0.44 eV, against a bar of 0.40 and 0.38 for predicting no change", "work of separation": "an error in a change of 1.04 J/m², against a bar of 0.45 and 0.54 for predicting no change"}}, "known_limit": "Against measurements of liquid metals on crystals with a gap, this method's works of separation did worse than predicting no change. They are those of ideal, clean faces, and can be many times the measured ones, above all on diamond, SiC and nitrides. Where a line on other endings gives only their values, their warnings weren't printed. Such an ending may have a field, charge in its bands, next to no gap or rearranged atoms, as about half of those in a test of junctions did.", "warnings": ["Nothing tests whether the two crystals would react, or whether this interface could be grown. Other faces, endings or oxygen contents can give very different values."], "caution": "Some of these results are doubtful; see the notes after them.", "substrate": {"formula": "MgB4", "space_group": "Pnma", "lattice_lengths_A": [5.467, 4.377, 7.393], "face": "(101)", "cells_in_the_ending": 1, "outer_planes_before_relaxing": "MgB, Mg at 0.5 Å, B₃ at 1.0 Å, B₄ at 1.5 Å", "hse06_gap_eV": 0.67, "spin_orbit_coupling_included": false, "bare_ionisation_energy_eV": 2.85, "bare_electron_affinity_eV": 2.18}, "film": {"formula": "YPt3", "space_group": "Pm-3m", "lattice_lengths_A": [4.088, 4.088, 4.088], "face": "(100)", "cells_in_the_ending": 1, "outer_planes_before_relaxing": "Pt₂, YPt at 2.0 Å", "bare_work_function_eV": 5.14}, "fit": "5 cells of YPt₃(100) on 2 of MgB₄(101), with [02-1] along [010], in 80.5 Å² and 260 atoms; the film is strained by +0.6% and −4.2% in the plane and +2.0% along its normal", "values": {"electron_barrier_eV": 0.93, "hole_barrier_eV": -0.26, "work_of_separation_J_per_m2": 3.31, "shortest_distance_across_A": 2.07, "interface_dipole_eV": 2.03}, "standard_errors": {"electron_barrier_eV": 0.26, "hole_barrier_eV": 0.26}, "definitions": {"electron_barrier_eV": "The substrate's conduction edge less the Fermi level.", "hole_barrier_eV": "The Fermi level less the substrate's valence edge.", "work_of_separation_J_per_m2": "The energy to part the interface into two relaxed slabs, with the film still strained.", "shortest_distance_across_A": "The shortest distance between an atom of the substrate and one of the film.", "interface_dipole_eV": "How far joining raises the film's levels against the substrate's, from where a common vacuum level puts them.", "standard_errors": "Rough allowances for tied endings, a field in a slab or charge in r²SCAN's bands. They aren't statistical, and leave out the method's own error."}, "search": ["the learned potential PET-MAD, with D3's dispersion, relaxed 32 placings of 2 pairs of endings, and has a work of separation of 3.64 J/m² for this one", "MgB₄ ends, before relaxing and in one cell of its face, in MgB, Mg at 0.5 Å, B₃ at 1.0 Å, B₄ at 1.5 Å", "YPt₃ ends, before relaxing and in one cell of its face, in Pt₂, YPt at 2.0 Å"], "other_endings": ["in the same DFT with YPt₃ ending in YPt, Pt₂ at 2.0 Å, which ranks 0.55 J/m² behind: electron barrier 0.90 eV, hole barrier −0.22 eV, dipole +0.88 eV and work of separation 2.77 J/m²"], "bonding": "shortest distance across 2.07 Å (Pt–B, the film's atom first); contacts within 1.17 times their covalent radii and 0.7 Å of both atoms' shortest: Pt–B 8.7 per nm² at 2.07–2.53 Å, Pt–Mg 13.7 per nm² at 2.40–2.82 Å", "structure": {"cell_A": [[8.754, 0.0, 0.0], [0.0, 9.195, 0.0], [0.0, 0.0, 48.0]], "symbols": "B Mg Mg B B B B B B B B B B B B B B Mg Mg B B Mg Mg B B B B B B B B B B B B B B Mg Mg B B Mg Mg B B B B B B B B B B B B B B Mg Mg B B Mg Mg B B B B B B B B B B B B B B Mg Mg B B Mg Mg B B B B B B B B B B B B B B Mg Mg B B Mg Mg B B B B B B B B B B B B B B Mg Mg B B Mg Mg B B B B B B B B B B B B B B Mg Mg B B Mg Mg B B B B B B B B B B B B B B Mg Mg B B Mg Mg B B B B B B B B B B B B B B Mg Mg B B Mg Mg B B B B B B B B B B B B B B Mg Mg B Y Pt Pt Pt Y Pt Pt Pt Y Pt Pt Pt Y Pt Pt Pt Y Pt Pt Pt Y Pt Pt Pt Y Pt Pt Pt Y Pt Pt Pt Y Pt Pt Pt Y Pt Pt Pt Y Pt Pt Pt Y Pt Pt Pt Y Pt Pt Pt Y Pt Pt Pt Y Pt Pt Pt", "substrate_atoms": 200, "positions_from_the_learned_potential_A": [[1.1, 1.34, 7.37], [3.28, 8.07, 7.39], [1.05, 3.66, 7.28], [3.28, 4.79, 8.06], [4.1, 0.98, 8.1], [2.47, 0.98, 8.1], [1.09, 7.32, 8.31], [1.09, 9.06, 8.53], [4.12, 6.3, 8.6], [2.43, 6.3, 8.59], [0.25, 4.69, 9.27], [1.93, 4.69, 9.25], [3.28, 1.93, 9.43], [3.28, 3.66, 9.49], [0.26, 0.79, 9.85], [1.94, 0.79, 9.85], [1.09, 6.2, 9.82], [3.28, 7.73, 10.42], [1.1, 2.89, 10.7], [3.28, 0.85, 10.88], [1.09, 6.79, 11.47], [3.29, 4.77, 11.58], [1.09, 9.09, 11.98], [3.28, 1.47, 12.5], [4.12, 6.84, 12.51], [2.44, 6.84, 12.51], [1.09, 4.0, 12.82], [1.09, 5.73, 12.96], [4.12, 2.99, 13.06], [2.44, 2.99, 13.06], [0.25, 1.38, 13.69], [1.93, 1.38, 13.69], [3.28, 7.83, 13.79], [3.28, 0.37, 13.93], [0.25, 6.72, 14.24], [1.93, 6.72, 14.24], [1.09, 2.89, 14.25], [3.28, 4.47, 14.77], [1.09, 8.78, 15.16], [3.28, 6.78, 15.27], [1.09, 3.53, 15.87], [3.28, 1.53, 15.99], [1.09, 5.84, 16.38], [3.28, 7.42, 16.89], [4.12, 3.59, 16.91], [2.44, 3.59, 16.91], [1.09, 0.75, 17.21], [1.09, 2.48, 17.35], [4.12, 8.93, 17.46], [2.44, 8.93, 17.46], [0.25, 7.32, 18.08], [1.93, 7.32, 18.08], [3.28, 4.58, 18.19], [3.28, 6.31, 18.33], [0.25, 3.47, 18.63], [1.93, 3.47, 18.63], [1.09, 8.84, 18.65], [3.28, 1.22, 19.16], [1.09, 5.53, 19.56], [3.28, 3.53, 19.67], [1.09, 0.28, 20.27], [3.28, 7.47, 20.38], [1.09, 2.58, 20.78], [3.28, 4.17, 21.29], [4.12, 0.34, 21.3], [2.44, 0.34, 21.3], [1.09, 6.69, 21.61], [1.09, 8.43, 21.75], [4.12, 5.68, 21.86], [2.44, 5.68, 21.86], [0.25, 4.07, 22.48], [1.93, 4.07, 22.48], [3.28, 1.33, 22.59], [3.28, 3.06, 22.73], [0.25, 0.22, 23.03], [1.93, 0.22, 23.03], [1.09, 5.58, 23.05], [3.31, 7.18, 23.56], [1.12, 2.28, 24.01], [3.29, 0.31, 24.07], [1.1, 6.2, 24.67], [3.32, 4.21, 24.83], [1.15, 8.46, 25.15], [3.31, 1.01, 25.67], [4.12, 6.28, 25.71], [2.45, 6.3, 25.7], [1.1, 3.46, 26.09], [1.1, 5.19, 26.21], [4.12, 2.5, 26.39], [2.45, 2.45, 26.3], [0.27, 0.78, 26.7], [1.94, 0.78, 26.79], [3.31, 7.3, 26.95], [3.3, 9.03, 27.18], [0.25, 6.21, 27.41], [1.9, 6.27, 27.44], [1.05, 2.19, 27.43], [2.68, 3.94, 28.14], [0.89, 8.5, 28.5], [3.23, 6.25, 28.45], [5.47, 1.34, 7.37], [7.66, 8.07, 7.39], [5.43, 3.66, 7.28], [7.66, 4.79, 8.06], [8.48, 0.98, 8.1], [6.85, 0.98, 8.1], [5.47, 7.32, 8.31], [5.47, 9.06, 8.53], [8.5, 6.3, 8.6], [6.81, 6.3, 8.59], [4.62, 4.69, 9.27], [6.31, 4.69, 9.25], [7.66, 1.93, 9.43], [7.66, 3.66, 9.49], [4.63, 0.79, 9.85], [6.31, 0.79, 9.85], [5.47, 6.2, 9.82], [7.66, 7.73, 10.42], [5.47, 2.89, 10.7], [7.66, 0.85, 10.88], [5.47, 6.79, 11.47], [7.66, 4.77, 11.58], [5.47, 9.09, 11.98], [7.66, 1.47, 12.5], [8.5, 6.84, 12.51], [6.82, 6.84, 12.51], [5.47, 4.0, 12.82], [5.47, 5.73, 12.96], [8.5, 2.99, 13.06], [6.82, 2.99, 13.06], [4.63, 1.38, 13.69], [6.31, 1.38, 13.69], [7.66, 7.83, 13.79], [7.66, 0.37, 13.93], [4.63, 6.72, 14.24], [6.31, 6.72, 14.24], [5.47, 2.89, 14.25], [7.66, 4.47, 14.77], [5.47, 8.78, 15.16], [7.66, 6.78, 15.27], [5.47, 3.53, 15.87], [7.66, 1.53, 15.99], [5.47, 5.84, 16.38], [7.66, 7.42, 16.89], [8.5, 3.59, 16.91], [6.82, 3.59, 16.91], [5.47, 0.75, 17.21], [5.47, 2.48, 17.35], [8.5, 8.93, 17.46], [6.82, 8.93, 17.46], [4.63, 7.32, 18.08], [6.31, 7.32, 18.08], [7.66, 4.58, 18.19], [7.66, 6.31, 18.33], [4.63, 3.47, 18.63], [6.31, 3.47, 18.63], [5.47, 8.84, 18.65], [7.66, 1.22, 19.16], [5.47, 5.53, 19.56], [7.66, 3.53, 19.67], [5.47, 0.28, 20.27], [7.66, 7.47, 20.38], [5.47, 2.58, 20.78], [7.66, 4.17, 21.29], [8.5, 0.34, 21.3], [6.82, 0.34, 21.3], [5.47, 6.69, 21.61], [5.47, 8.43, 21.75], [8.5, 5.68, 21.86], [6.82, 5.68, 21.86], [4.63, 4.07, 22.48], [6.31, 4.07, 22.48], [7.66, 1.33, 22.59], [7.66, 3.06, 22.73], [4.63, 0.22, 23.03], [6.31, 0.22, 23.03], [5.47, 5.58, 23.05], [7.66, 7.18, 23.56], [5.47, 2.29, 24.01], [7.65, 0.28, 24.06], [5.46, 6.21, 24.67], [7.64, 4.24, 24.8], [5.46, 8.52, 25.14], [7.64, 0.95, 25.64], [8.5, 6.3, 25.69], [6.81, 6.3, 25.7], [5.48, 3.48, 26.09], [5.49, 5.19, 26.19], [8.51, 2.42, 26.19], [6.83, 2.46, 26.23], [4.63, 0.85, 26.87], [6.32, 0.85, 26.84], [7.65, 7.29, 26.94], [7.67, 9.02, 27.18], [4.66, 6.18, 27.47], [6.31, 6.2, 27.43], [5.54, 2.31, 27.47], [7.98, 3.64, 28.12], [5.43, 8.29, 28.1], [7.7, 6.11, 28.42], [7.9, 2.84, 40.72], [7.02, 0.08, 40.37], [0.02, 1.0, 38.43], [6.15, 1.92, 38.45], [7.9, 2.84, 36.34], [7.02, 0.08, 36.31], [0.02, 1.03, 34.22], [6.2, 1.97, 34.22], [7.94, 2.79, 31.82], [7.08, 0.1, 32.23], [7.33, 0.63, 29.39], [5.79, 2.74, 29.47], [0.89, 8.36, 40.72], [0.02, 5.6, 40.37], [1.77, 6.52, 38.43], [7.9, 7.44, 38.45], [0.89, 8.36, 36.34], [0.02, 5.6, 36.31], [1.75, 6.51, 34.24], [7.93, 7.47, 34.28], [0.93, 8.44, 32.06], [0.04, 5.62, 32.18], [1.86, 6.55, 30.05], [7.87, 7.38, 30.19], [4.39, 1.0, 40.72], [3.52, 7.44, 40.37], [5.27, 8.36, 38.43], [2.64, 0.08, 38.45], [4.4, 1.0, 36.34], [3.52, 7.44, 36.31], [5.27, 8.37, 34.29], [2.64, 0.08, 34.28], [4.46, 1.03, 32.25], [3.49, 7.42, 32.26], [5.3, 8.27, 30.48], [2.85, 0.08, 30.06], [6.14, 6.52, 40.72], [5.27, 3.76, 40.37], [7.02, 4.68, 38.43], [4.39, 5.6, 38.45], [6.15, 6.52, 36.34], [5.27, 3.76, 36.31], [7.05, 4.63, 34.24], [4.36, 5.56, 34.28], [6.13, 6.46, 32.33], [5.32, 3.76, 32.15], [7.07, 4.9, 30.11], [4.4, 5.28, 29.84], [2.64, 4.68, 40.72], [1.77, 1.92, 40.37], [3.52, 2.84, 38.43], [0.89, 3.76, 38.45], [2.64, 4.68, 36.34], [1.77, 1.92, 36.31], [3.53, 2.86, 34.27], [0.87, 3.74, 34.19], [2.62, 4.67, 32.11], [1.76, 1.91, 32.24], [3.4, 2.7, 30.26], [0.97, 2.07, 29.53]], "relaxed_positions_A": [[1.1, 1.34, 7.37], [3.28, 8.07, 7.39], [1.05, 3.66, 7.28], [3.28, 4.79, 8.06], [4.1, 0.98, 8.1], [2.47, 0.98, 8.1], [1.09, 7.32, 8.31], [1.09, 9.06, 8.53], [4.12, 6.3, 8.6], [2.43, 6.3, 8.59], [0.25, 4.69, 9.27], [1.93, 4.69, 9.25], [3.28, 1.93, 9.43], [3.28, 3.66, 9.49], [0.26, 0.79, 9.85], [1.94, 0.79, 9.85], [1.09, 6.2, 9.82], [3.28, 7.73, 10.42], [1.1, 2.89, 10.7], [3.28, 0.85, 10.88], [1.09, 6.79, 11.47], [3.29, 4.77, 11.58], [1.09, 9.09, 11.98], [3.28, 1.47, 12.5], [4.12, 6.84, 12.51], [2.44, 6.84, 12.51], [1.09, 4.0, 12.82], [1.09, 5.73, 12.96], [4.12, 2.99, 13.06], [2.44, 2.99, 13.06], [0.25, 1.38, 13.69], [1.93, 1.38, 13.69], [3.28, 7.83, 13.79], [3.28, 0.37, 13.93], [0.25, 6.72, 14.24], [1.93, 6.72, 14.24], [1.09, 2.89, 14.25], [3.28, 4.47, 14.77], [1.09, 8.78, 15.16], [3.28, 6.78, 15.27], [1.09, 3.53, 15.87], [3.28, 1.53, 15.99], [1.09, 5.84, 16.38], [3.28, 7.42, 16.89], [4.12, 3.59, 16.91], [2.44, 3.59, 16.91], [1.09, 0.75, 17.21], [1.09, 2.48, 17.35], [4.12, 8.93, 17.46], [2.44, 8.93, 17.46], [0.25, 7.32, 18.08], [1.93, 7.32, 18.08], [3.28, 4.58, 18.19], [3.28, 6.31, 18.33], [0.25, 3.47, 18.63], [1.93, 3.47, 18.63], [1.09, 8.84, 18.65], [3.28, 1.22, 19.16], [1.09, 5.53, 19.56], [3.28, 3.53, 19.67], [1.09, 0.28, 20.27], [3.28, 7.47, 20.38], [1.09, 2.58, 20.78], [3.28, 4.17, 21.29], [4.12, 0.34, 21.3], [2.44, 0.34, 21.3], [1.09, 6.69, 21.61], [1.09, 8.43, 21.75], [4.12, 5.68, 21.86], [2.44, 5.68, 21.86], [0.25, 4.07, 22.48], [1.93, 4.07, 22.48], [3.28, 1.33, 22.59], [3.28, 3.06, 22.73], [0.25, 0.22, 23.03], [1.93, 0.22, 23.03], [1.09, 5.58, 23.05], [3.3, 7.15, 23.57], [1.11, 2.27, 24.0], [3.29, 0.28, 24.07], [1.1, 6.21, 24.66], [3.33, 4.2, 24.86], [1.13, 8.47, 25.18], [3.3, 0.97, 25.69], [4.12, 6.27, 25.71], [2.45, 6.28, 25.7], [1.1, 3.46, 26.06], [1.09, 5.19, 26.18], [4.12, 2.5, 26.38], [2.45, 2.45, 26.31], [0.27, 0.8, 26.71], [1.93, 0.8, 26.79], [3.3, 7.3, 26.95], [3.29, 9.03, 27.2], [0.25, 6.2, 27.39], [1.9, 6.27, 27.42], [1.05, 2.21, 27.42], [2.65, 3.94, 28.17], [0.87, 8.5, 28.47], [3.22, 6.25, 28.44], [5.47, 1.34, 7.37], [7.66, 8.07, 7.39], [5.43, 3.66, 7.28], [7.66, 4.79, 8.06], [8.48, 0.98, 8.1], [6.85, 0.98, 8.1], [5.47, 7.32, 8.31], [5.47, 9.06, 8.53], [8.5, 6.3, 8.6], [6.81, 6.3, 8.59], [4.62, 4.69, 9.27], [6.31, 4.69, 9.25], [7.66, 1.93, 9.43], [7.66, 3.66, 9.49], [4.63, 0.79, 9.85], [6.31, 0.79, 9.85], [5.47, 6.2, 9.82], [7.66, 7.73, 10.42], [5.47, 2.89, 10.7], [7.66, 0.85, 10.88], [5.47, 6.79, 11.47], [7.66, 4.77, 11.58], [5.47, 9.09, 11.98], [7.66, 1.47, 12.5], [8.5, 6.84, 12.51], [6.82, 6.84, 12.51], [5.47, 4.0, 12.82], [5.47, 5.73, 12.96], [8.5, 2.99, 13.06], [6.82, 2.99, 13.06], [4.63, 1.38, 13.69], [6.31, 1.38, 13.69], [7.66, 7.83, 13.79], [7.66, 0.37, 13.93], [4.63, 6.72, 14.24], [6.31, 6.72, 14.24], [5.47, 2.89, 14.25], [7.66, 4.47, 14.77], [5.47, 8.78, 15.16], [7.66, 6.78, 15.27], [5.47, 3.53, 15.87], [7.66, 1.53, 15.99], [5.47, 5.84, 16.38], [7.66, 7.42, 16.89], [8.5, 3.59, 16.91], [6.82, 3.59, 16.91], [5.47, 0.75, 17.21], [5.47, 2.48, 17.35], [8.5, 8.93, 17.46], [6.82, 8.93, 17.46], [4.63, 7.32, 18.08], [6.31, 7.32, 18.08], [7.66, 4.58, 18.19], [7.66, 6.31, 18.33], [4.63, 3.47, 18.63], [6.31, 3.47, 18.63], [5.47, 8.84, 18.65], [7.66, 1.22, 19.16], [5.47, 5.53, 19.56], [7.66, 3.53, 19.67], [5.47, 0.28, 20.27], [7.66, 7.47, 20.38], [5.47, 2.58, 20.78], [7.66, 4.17, 21.29], [8.5, 0.34, 21.3], [6.82, 0.34, 21.3], [5.47, 6.69, 21.61], [5.47, 8.43, 21.75], [8.5, 5.68, 21.86], [6.82, 5.68, 21.86], [4.63, 4.07, 22.48], [6.31, 4.07, 22.48], [7.66, 1.33, 22.59], [7.66, 3.06, 22.73], [4.63, 0.22, 23.03], [6.31, 0.22, 23.03], [5.47, 5.58, 23.05], [7.65, 7.15, 23.57], [5.47, 2.27, 24.0], [7.66, 0.26, 24.05], [5.46, 6.23, 24.66], [7.62, 4.23, 24.82], [5.45, 8.53, 25.14], [7.65, 0.93, 25.63], [8.5, 6.29, 25.68], [6.81, 6.3, 25.69], [5.47, 3.48, 26.06], [5.48, 5.2, 26.18], [8.51, 2.42, 26.19], [6.83, 2.46, 26.22], [4.64, 0.86, 26.84], [6.32, 0.86, 26.77], [7.65, 7.29, 26.95], [7.66, 9.04, 27.14], [4.66, 6.24, 27.45], [6.3, 6.24, 27.41], [5.55, 2.32, 27.43], [7.99, 3.65, 28.14], [5.48, 8.35, 28.1], [7.71, 6.12, 28.43], [7.89, 2.84, 40.72], [7.01, 0.09, 40.38], [0.01, 1.01, 38.43], [6.14, 1.93, 38.45], [7.89, 2.84, 36.35], [7.01, 0.09, 36.32], [0.02, 1.03, 34.2], [6.19, 1.96, 34.21], [7.94, 2.8, 31.83], [7.08, 0.07, 32.21], [7.4, 0.66, 29.52], [5.79, 2.75, 29.44], [0.88, 8.36, 40.72], [0.01, 5.6, 40.38], [1.76, 6.52, 38.43], [7.89, 7.44, 38.45], [0.89, 8.36, 36.35], [0.01, 5.6, 36.32], [1.74, 6.52, 34.23], [7.92, 7.47, 34.28], [0.95, 8.46, 32.04], [0.02, 5.63, 32.17], [1.85, 6.57, 30.05], [7.86, 7.39, 30.18], [4.39, 1.01, 40.72], [3.51, 7.44, 40.38], [5.26, 8.36, 38.43], [2.64, 0.09, 38.45], [4.39, 1.0, 36.35], [3.51, 7.44, 36.32], [5.26, 8.36, 34.29], [2.64, 0.07, 34.27], [4.45, 1.01, 32.23], [3.47, 7.42, 32.23], [5.3, 8.23, 30.49], [2.89, 0.1, 29.93], [6.14, 6.52, 40.72], [5.26, 3.77, 40.38], [7.02, 4.68, 38.43], [4.39, 5.6, 38.45], [6.14, 6.52, 36.35], [5.26, 3.76, 36.32], [7.04, 4.63, 34.24], [4.35, 5.56, 34.29], [6.12, 6.45, 32.34], [5.3, 3.76, 32.15], [7.03, 4.91, 30.12], [4.36, 5.29, 29.88], [2.64, 4.68, 40.72], [1.76, 1.93, 40.38], [3.51, 2.84, 38.43], [0.89, 3.76, 38.45], [2.64, 4.68, 36.35], [1.76, 1.93, 36.32], [3.53, 2.85, 34.27], [0.87, 3.74, 34.21], [2.59, 4.68, 32.12], [1.77, 1.93, 32.24], [3.41, 2.72, 30.3], [0.98, 2.1, 29.55]], "largest_force_eV_per_A": 0.077}, "notes_on_the_results": {"warnings": ["Alone, the slab of MgB₄ has states deep in its gap, as a face that isn't fully reconstructed does. Its bare levels, the dipole and the work may therefore be far from a real surface's.", "The Fermi level has reached r²SCAN's own valence band, whose carriers hold it back, so the barriers are less sure. The edges are read just behind the relaxed atoms.", "A negative barrier's size isn't reliable, since the edges were corrected after the charge had settled, and the k-mesh misses the band's extremum. It means that there is little or no barrier, and that the other is about the gap.", "The interface has rearranged, moving an atom of Pt in YPt₃ by 1.8 Å. The work includes that, and another search could end elsewhere."]}, "run_times": ["structure search with the learned potential PET-MAD and D3 (260 atoms): 662 s on 16 vCPUs (AMD EPYC).", "r²SCAN+rVV10 potentials and edges of a bulk crystal in our DFT code (20 atoms): 4 s on 16 vCPUs (AMD EPYC).", "HSE06 band edges of a bulk crystal in our DFT code (20 atoms): 6 s on 16 vCPUs (AMD EPYC).", "r²SCAN+rVV10 relaxation of a slab in our DFT code, 5 runs (60 to 260 atoms): 43 to 719 s each on 16 vCPUs (AMD EPYC, Intel Xeon).", "r²SCAN+rVV10 single point of a slab in our DFT code, 5 runs (60 to 260 atoms): 35 to 511 s each on 16 vCPUs (AMD EPYC)."]}